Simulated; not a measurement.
{"series": "Adsorption of compounds of Al on Si(110), with one H on each top Si atom", "what_changes": "the ligands", "about": "These values are gathered from the members' own records, and the series may have further members that aren't given here. A pair of members is compared in the methods that have both. The methods disagree on it if two put it in opposite orders, each by more than any stated margin, and it's otherwise too close to tell if one is within that margin. Signs are counted likewise. A percentage is null where the mean size is within the margin. Agreement between methods doesn't show that they're right.", "quantities": [{"quantity": "adsorption energy, in eV", "methods_and_checks": ["Plane-wave PAW DFT, with one adsorbate in a periodic slab's cell. A learned potential proposed the poses, r²SCAN+rVV10 relaxed the best, and the other functionals took its lowest structure, which they relaxed again on metals and left as it was elsewhere, so another form may be lower in them. Each value is for the lowest structure found in which the adsorbate stays whole, counted from the clean slab and the free adsorbate, and is negative for binding. A member that reacted in every start, or in effect in its lowest structure, is missing. Reactions weren't searched for and no barrier was calculated, so a member with no remark on a lower product may be only metastable too. Members can also differ in their cell, as each one's coverage shows, and unlike surfaces in their slab's thickness and in how fully they're ended."], "members": [{"member": "AlCl3", "note": "0.8 per nm²; Al partly bonded to the surface's H at 1.89 Å; counted from the monomer, though its vapour can be largely dimers; its class is unchecked against measurements", "r²SCAN+rVV10": -0.66, "rev-vdW-DF2": -0.63, "RPBE-D3": -0.62, "HSE06-D3": -0.8, "ωB97M-V": -0.68}, {"member": "AlMe2Cl", "note": "0.8 per nm²; Al partly bonded to the surface's H at 2.06 Å; counted from the monomer, though its vapour can be largely dimers; its class is unchecked against measurements", "r²SCAN+rVV10": -0.5, "rev-vdW-DF2": -0.48, "RPBE-D3": -0.46, "HSE06-D3": -0.61, "ωB97M-V": -0.54}, {"member": "AlMe3", "note": "0.8 per nm²; Al partly bonded to the surface's H at 2.15 Å; counted from the monomer, though its vapour can be largely dimers; its class is unchecked against measurements", "r²SCAN+rVV10": -0.45, "rev-vdW-DF2": -0.44, "RPBE-D3": -0.41, "HSE06-D3": -0.55, "ωB97M-V": -0.5}, {"member": "AlMe2(OiPr)", "note": "0.8 per nm²; Al partly bonded to the surface's H at 2.21 Å; counted from the monomer, though its vapour can be largely dimers; its class is unchecked against measurements", "r²SCAN+rVV10": -0.54, "rev-vdW-DF2": -0.52, "RPBE-D3": -0.5, "HSE06-D3": -0.66, "ωB97M-V": -0.62}, {"member": "AlEt3", "note": "0.8 per nm²; no bond to the surface; counted from the monomer, though its vapour can be largely dimers; its class is unchecked against measurements", "r²SCAN+rVV10": -0.6, "rev-vdW-DF2": -0.61, "RPBE-D3": -0.57, "HSE06-D3": -0.74, "ωB97M-V": -0.71}], "agreement": {"margin": 0.05, "all methods": {"on_each_member's_sign": {"agree": 5, "disagree": 0}, "on_each_pair's_order": {"agree": 7, "disagree": 0, "too_close_to_tell": 3}}, "rev-vdW-DF2 against r²SCAN+rVV10": {"on_each_member's_sign": {"agree": 5, "disagree": 0}, "on_each_pair's_order": {"agree": 7, "disagree": 0, "too_close_to_tell": 3}, "mean_difference": 0.014, "mean_absolute_difference_as_percent_of_the_mean_size": 3.3, "mean_absolute_difference_in_changes_between_members_as_percent_of_their_mean_size": 17.3}, "RPBE-D3 against r²SCAN+rVV10": {"on_each_member's_sign": {"agree": 5, "disagree": 0}, "on_each_pair's_order": {"agree": 7, "disagree": 0, "too_close_to_tell": 3}, "mean_difference": 0.038, "mean_absolute_difference_as_percent_of_the_mean_size": 6.9, "mean_absolute_difference_in_changes_between_members_as_percent_of_their_mean_size": 3.8}, "HSE06-D3 against r²SCAN+rVV10": {"on_each_member's_sign": {"agree": 5, "disagree": 0}, "on_each_pair's_order": {"agree": 8, "disagree": 0, "too_close_to_tell": 2}, "mean_difference": -0.122, "mean_absolute_difference_as_percent_of_the_mean_size": 22.2, "mean_absolute_difference_in_changes_between_members_as_percent_of_their_mean_size": 21.2}, "ωB97M-V against r²SCAN+rVV10": {"on_each_member's_sign": {"agree": 5, "disagree": 0}, "on_each_pair's_order": {"agree": 7, "disagree": 0, "too_close_to_tell": 3}, "mean_difference": -0.06, "mean_absolute_difference_as_percent_of_the_mean_size": 10.9, "mean_absolute_difference_in_changes_between_members_as_percent_of_their_mean_size": 42.3}}}]}